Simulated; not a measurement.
{"formula": "Ba2Sc2Si2O", "space_group": "I4/mmm", "property": "Bader charges", "method": {"name": "r²SCAN+rVV10, with Bader's analysis of the density", "program": "our DFT code", "known_error": "In our tests on over 100 crystals, our DFT code's and VASP's mean charges of an element differed by 0.01 e in the median, and by about 0.3 e at most, in perchlorates, where our DFT code's match a calculation with all the electrons."}, "notes": ["A Bader charge is not an oxidation state: in a salt it's usually smaller, and in an alloy it also counts how the atoms share the space.", "Our own script averages the atoms' charges, and gives any maximum of the density on a bond between two like atoms of a non-metal or metalloid to those atoms.", "Electrons between the atoms, as in an electride, count as an atom's unless the density has a maximum there."], "caution": "The crystal's structure or ground state is in some doubt; see the notes after the results.", "structure": {"cell": {"a": 4.429, "c": 17.324}, "sites": [["Ba", "4e", 0, 0, 0.1696], ["Sc", "4c", 0, 0.5, 0], ["Si", "4e", 0, 0, 0.3925], ["O", "2a", 0, 0, 0]], "relaxed_in": "r²SCAN+rVV10", "starting_structure": "a guess, made by putting other elements into another crystal's structure, and relaxing or resizing it with learned potentials"}, "values": {"mean_charges_e": {"Ba": 1.16, "Sc": 1.63, "Si": -2.05, "O": -1.48}, "mean_basin_volumes_Å3": {"Ba": 29.9, "Sc": 11.2, "Si": 37.0, "O": 13.6}}, "ground_state": {"method": "r²SCAN+rVV10", "program": "our DFT code", "energy_above_hull_meV_per_atom": 0, "magnetic_order": "none"}, "notes_on_the_results": {"notes": ["The remaining notes are on the crystal's structure and ground state.", "The ground state's bands, in r²SCAN+rVV10, touch or overlap only slightly, and that functional can close a real gap."]}, "run_times": {"this_property": ["Our DFT code, r²SCAN+rVV10 single point with Bader charges (7 atoms, 512 k-points): 20 s on 4 vCPUs (AMD EPYC)."]}}